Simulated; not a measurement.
{"material": "P6₃/mmc Na₃Sb(10-11) on R-3m Ba₃P₂O₈(01-15)", "family": "junctions of semiconductors and insulators", "design": {"substrate": "Ba3P2O8", "film": "Na3Sb", "fit": 1}, "method": "One abrupt interface between two stoichiometric slabs in vacuum, at 0 K, with the film strained to the substrate. Indices are on the axes of each space group's standard setting. Each crystal was relaxed beforehand in r²SCAN+rVV10 in VASP. The learned potential PET-MAD ranked its faces and endings, and with D3 chose the arrangement, and but for magnetic metals and some other magnets set the film's thinning and inner displacements and each slab's far face, which DFT holds as they are. r²SCAN+rVV10 in our DFT code (PAW, 480 eV, dipole correction) relaxed up to 6 Å on each side of the interface, and the same atoms of each slab alone, for up to three pairs of endings. The values are those of the pair with the highest work of separation less the cost of its two cuts, which is the potential's less what the bare slabs gain in DFT. Band edges are those of the unstrained bulk crystals in HSE06, plus any spin–orbit shift from r²SCAN in VASP, lined up by the atoms' potentials in each slab's middle, and followed to the interface along any field there.", "check_against_measurements": {"summary": "The valence offsets were compared with published measurements on 103 pairs, whatever face was measured, and the conduction offsets on 40, many of them derived from measured gaps. They were 0.91 and 0.93 eV off (root mean square). Half of the valence offsets were within 0.38 eV, but 19 missed by over 1 eV, and the worst by 3.9 eV. Sorted afterwards, those with a face that is said to be made neutral by a partly filled plane, or with a warning of a field, did no better than predicting no change, and those with a gap of over 6 eV were about 1.2 eV off. The work and the dipole are unchecked. About a fifth of the library was added after this comparison: most of its magnets, ordered alloys and semimetals, every crystal of over 24 atoms, and those with Pr, Nd or a noble gas.", "properties": {"valence offset": {"bar": "missed, with a mean error in a change of 0.92 eV, against a bar of 0.35 and 1.76 for predicting no change", "least_change_taken_as_resolved": "0.95 eV"}, "conduction offset": {"bar": "missed, with a mean error in a change of 0.70 eV, against a bar of 0.35 and 1.42 for predicting no change", "least_change_taken_as_resolved": "0.95 eV"}}}, "known_limit": "Our DFT code often warns that a k-mesh, which is shifted off Γ, lacks the crystal's symmetry. For 107 bulk crystals with that warning, the HSE06 gaps were within 0.1 eV of VASP's. Its effect on the slabs is untested.", "warnings": ["Nothing tests how far the two crystals would react in time, or whether this interface could be grown. Other faces, endings or oxygen contents can give very different values."], "caution": "Some of these results are doubtful; see the notes after them.", "substrate": {"formula": "Ba3P2O8", "space_group": "R-3m", "lattice_lengths_A": [5.575, 5.575, 20.902], "face": "(01-15)", "cells_in_the_ending": 1, "outer_planes_before_relaxing": "O₃, O at 0.6 Å, Ba₃P₂ at 1.0 Å, O at 1.5 Å", "on_the_relaxed_bare_face": "each element's outermost atom lies at a depth of 0.0 Å for O, 0.9 Å for Ba and 1.0 Å for P", "hse06_gap_eV": 7.06, "r2scan_rvv10_gap_without_spin_orbit_coupling_eV": 5.98, "spin_orbit_coupling_included": true, "bare_ionisation_energy_eV": 7.4, "bare_electron_affinity_eV": 0.34}, "film": {"formula": "Na3Sb", "space_group": "P6_3/mmc", "lattice_lengths_A": [5.298, 5.298, 9.427], "face": "(10-11)", "cells_in_the_ending": 1, "outer_planes_before_relaxing": "Na, Na₂ at 0.7 Å, Sb at 1.4 Å, Sb at 2.1 Å", "on_the_relaxed_bare_face": "each element's outermost atom lies at a depth of 0.0 Å for Na and 1.1 Å for Sb", "note": "The lattice lengths are the unstrained crystal's, and the bare levels the strained film's.", "hse06_gap_eV": 0.89, "r2scan_rvv10_gap_without_spin_orbit_coupling_eV": 0.99, "spin_orbit_coupling_included": true, "bare_ionisation_energy_eV": 3.09, "bare_electron_affinity_eV": 2.2}, "fit": "2 cells of Na₃Sb(10-11) on 2 of Ba₃P₂O₈(01-15), with [1-210] along [12-3-1], in 118.7 Å² and 252 atoms; the film is strained by +4.0% and +2.8% in the plane and −1.8% along its normal", "values": {"valence_offset_eV": 3.81, "conduction_offset_eV": -2.36, "work_of_separation_J_per_m2": 0.77, "shortest_distance_across_A": 2.19, "interface_dipole_eV": -0.5, "alignment": "straddling (type I), with the lower conduction edge in Na₃Sb and the higher valence edge in Na₃Sb"}, "standard_errors": {}, "definitions": {"valence_offset_eV": "The film's valence edge less the substrate's.", "conduction_offset_eV": "The film's conduction edge less the substrate's.", "work_of_separation_J_per_m2": "The energy to part the interface into two relaxed slabs, with the film still strained.", "shortest_distance_across_A": "The shortest distance between an atom of the substrate and one of the film.", "interface_dipole_eV": "How far joining raises the film's levels against the substrate's, from where a common vacuum level puts them."}, "search": ["the learned potential PET-MAD, with D3's dispersion, relaxed 32 placings of 2 pairs of endings, and has a work of separation of 0.90 J/m² for this one", "Ba₃P₂O₈ ends, before relaxing and in one cell of its face, in O₃, O at 0.6 Å, Ba₃P₂ at 1.0 Å, O at 1.5 Å", "Na₃Sb ends, before relaxing and in one cell of its face, in Na, Na₂ at 0.7 Å, Sb at 1.4 Å, Sb at 2.1 Å"], "other_endings": ["in the same DFT with Na₃Sb ending in Na, Na₂ at 1.4 Å, Sb at 2.1 Å, Sb at 2.7 Å, which ranks 0.08 J/m² behind: valence offset +4.26 eV, conduction offset −1.91 eV, dipole −0.10 eV and work of separation 0.74 J/m², with a bare ionisation energy of 3.04 eV for Na₃Sb and Na–O nearest across (its joined cell's furthest atom, of Na, moved 4.27 Å; less sure, for a rearranged joined cell and a rearranged bare slab)"], "bonding": "shortest distance across 2.19 Å (Na–O, the film's atom first); contacts within 1.17 times their covalent radii and 0.7 Å of both atoms' shortest: Na–O 8.4 per nm² at 2.19–2.71 Å, Na–P 0.8 per nm² at 2.99 Å, Sb–Ba 3.4 per nm² at 3.60–4.03 Å", "structure": {"cell_A": [[2.788, 10.644, 0.0], [-11.15, 0.0, 0.0], [0.0, 0.0, 56.0]], "symbols": "O O O O Ba P Ba P Ba O O O O O O O O Ba P Ba P Ba O O O O O O O O Ba P Ba P Ba O O O O O O O O Ba P Ba P Ba O O O O O O O O Ba P Ba P Ba O O O O O O O O Ba P Ba P Ba O O O O O O O O Ba P Ba P Ba O O O O O O O O Ba P Ba P Ba O O O O O O O O Ba P Ba P Ba O O O O O O O O Ba P Ba P Ba O O O O O O O O Ba P Ba P Ba O O O O O O O O Ba P Ba P Ba O O O O Na Na Na Sb Sb Na Na Na Na Na Na Sb Sb Na Na Na Na Na Na Sb Sb Na Na Na Na Na Na Sb Sb Na Na Na Na Na Na Sb Sb Na Na Na Na Na Na Sb Sb Na Na Na Na Na Na Sb Sb Na Na Na Na Na Na Sb Sb Na Na Na Na Na Na Sb Sb Na Na Na Na Na Na Sb Sb Na Na Na Na Na Na Sb Sb Na Na Na Na Na Na Sb Sb Na Na Na", "substrate_atoms": 156, "positions_from_the_learned_potential_A": [[-5.16, 1.7, 6.85], [-4.32, 5.2, 6.95], [-6.9, 5.09, 7.08], [-2.71, 9.87, 7.47], [-5.51, 9.55, 8.0], [-5.58, 5.35, 7.8], [-2.97, 3.12, 7.78], [-5.44, 0.71, 7.96], [-2.77, 7.08, 8.02], [-5.6, 6.86, 8.27], [-1.22, 1.03, 8.69], [-4.27, 0.86, 9.0], [-5.46, 4.44, 9.05], [-2.77, 5.55, 10.09], [-7.08, 8.72, 10.11], [-4.04, 8.73, 10.09], [-2.79, 3.06, 10.57], [-5.59, 2.57, 10.86], [-2.78, 8.92, 10.97], [-5.57, 6.67, 11.06], [-2.79, 4.49, 11.19], [-2.79, 0.22, 11.28], [-2.8, 10.37, 11.52], [-4.05, 4.66, 12.08], [-1.53, 4.66, 12.08], [-2.79, 7.92, 12.13], [-5.58, 9.11, 13.21], [-1.53, 1.72, 13.25], [-4.05, 1.72, 13.25], [-5.58, 6.66, 13.82], [-2.79, 6.19, 14.12], [-2.79, 1.93, 14.13], [-2.79, 10.34, 14.25], [-5.58, 8.11, 14.37], [-5.58, 3.84, 14.37], [-2.79, 3.37, 14.68], [-6.83, 8.31, 15.24], [-4.32, 8.31, 15.24], [-2.79, 0.92, 15.29], [-5.58, 2.12, 16.37], [-4.32, 5.37, 16.41], [-6.83, 5.37, 16.41], [-2.79, 10.31, 16.98], [-5.58, 9.84, 17.28], [-5.58, 5.58, 17.29], [-2.79, 3.34, 17.41], [-5.58, 1.11, 17.53], [-2.79, 7.49, 17.53], [-5.58, 7.02, 17.84], [-1.26, 1.32, 18.4], [-4.32, 1.32, 18.4], [-5.58, 4.57, 18.45], [-2.79, 5.77, 19.53], [-7.1, 9.02, 19.57], [-4.05, 9.02, 19.57], [-2.76, 3.31, 20.16], [-5.56, 2.84, 20.33], [-2.79, 9.2, 20.45], [-5.57, 6.99, 20.52], [-2.76, 4.77, 20.69], [-2.76, 0.48, 20.72], [-5.57, 0.0, 21.04], [-4.02, 4.97, 21.58], [-1.51, 4.98, 21.58], [-2.82, 8.17, 21.59], [-5.66, 9.3, 22.59], [-1.42, 2.08, 22.85], [-3.97, 2.13, 22.74], [-5.48, 6.86, 23.3], [-2.79, 6.54, 23.6], [-2.73, 2.31, 23.66], [-5.53, 0.04, 23.71], [-5.52, 8.35, 23.78], [-5.54, 4.2, 23.66], [-2.73, 3.75, 24.25], [-6.76, 8.45, 24.69], [-4.21, 8.63, 24.54], [-2.83, 1.31, 24.81], [0.42, 1.7, 6.85], [1.26, 5.2, 6.95], [-1.33, 5.09, 7.08], [-8.29, 9.87, 7.47], [0.06, 9.55, 8.0], [-0.0, 5.35, 7.8], [-8.54, 3.12, 7.78], [0.13, 0.71, 7.96], [-8.35, 7.08, 8.02], [-0.02, 6.86, 8.27], [-6.79, 1.03, 8.69], [-9.85, 0.86, 9.0], [0.11, 4.44, 9.05], [-8.35, 5.55, 10.09], [-1.51, 8.72, 10.11], [1.53, 8.73, 10.09], [-8.36, 3.06, 10.57], [-0.02, 2.57, 10.86], [-8.35, 8.92, 10.97], [0.0, 6.67, 11.06], [-8.36, 4.49, 11.19], [-8.37, 0.22, 11.28], [-8.37, 10.37, 11.52], [-9.62, 4.66, 12.08], [-7.1, 4.66, 12.08], [-8.36, 7.92, 12.13], [-0.0, 9.11, 13.21], [-7.1, 1.72, 13.25], [-9.62, 1.72, 13.25], [0.0, 6.66, 13.82], [-8.36, 6.19, 14.12], [-8.36, 1.93, 14.13], [-8.36, 10.34, 14.25], [0.0, 8.11, 14.37], [-0.0, 3.84, 14.37], [-8.36, 3.37, 14.68], [-1.26, 8.31, 15.24], [1.26, 8.31, 15.24], [-8.36, 0.92, 15.29], [-0.0, 2.12, 16.37], [1.26, 5.37, 16.41], [-1.26, 5.37, 16.41], [-8.36, 10.31, 16.98], [0.0, 9.84, 17.28], [0.0, 5.58, 17.29], [-8.36, 3.34, 17.41], [-0.0, 1.11, 17.53], [-8.36, 7.49, 17.53], [-0.0, 7.02, 17.84], [-6.83, 1.32, 18.4], [-9.89, 1.32, 18.4], [0.0, 4.57, 18.45], [-8.36, 5.77, 19.53], [-1.53, 9.02, 19.57], [1.53, 9.02, 19.57], [-8.36, 3.33, 20.16], [0.01, 2.84, 20.37], [-8.36, 9.21, 20.46], [0.0, 6.99, 20.55], [-8.35, 4.78, 20.7], [-8.36, 0.47, 20.64], [-8.36, 10.64, 21.07], [-9.61, 4.99, 21.6], [-7.09, 4.99, 21.58], [-8.39, 8.17, 21.6], [-0.32, 9.32, 22.68], [-6.98, 2.1, 22.6], [-9.54, 2.11, 22.68], [-0.04, 6.92, 23.49], [-8.39, 6.6, 23.67], [-8.23, 2.26, 23.5], [-8.05, 10.61, 23.87], [-0.05, 8.43, 23.9], [0.14, 4.13, 23.77], [-8.21, 3.67, 24.13], [-1.19, 8.6, 24.95], [1.29, 8.75, 24.56], [-8.2, 1.16, 24.56], [-0.8, 5.82, 49.15], [-5.78, 4.27, 48.79], [-9.75, 2.42, 49.0], [-3.52, 6.54, 48.04], [-9.13, 5.1, 47.65], [-3.32, 3.65, 46.89], [-7.53, 1.9, 46.67], [-0.73, 5.83, 45.98], [0.63, 2.64, 45.52], [-3.54, 6.53, 44.78], [-7.72, 4.77, 44.84], [-2.13, 3.34, 44.07], [-7.74, 1.93, 43.47], [-0.78, 5.84, 42.74], [-4.95, 4.06, 42.75], [0.61, 2.64, 42.07], [-7.77, 4.77, 41.41], [-2.22, 3.36, 40.73], [-5.0, 6.91, 40.74], [0.57, 5.5, 40.02], [-5.04, 4.08, 39.42], [0.53, 2.66, 38.69], [-2.25, 6.21, 38.7], [-7.84, 4.8, 38.02], [-5.07, 6.92, 37.36], [0.48, 5.51, 36.68], [-3.69, 3.74, 36.69], [-9.27, 2.33, 35.97], [-2.34, 6.23, 35.37], [-7.92, 4.82, 34.64], [-0.94, 3.04, 34.65], [-5.15, 6.95, 33.97], [-3.77, 3.75, 33.31], [-9.36, 2.34, 32.63], [-1.0, 5.89, 32.64], [-6.57, 4.48, 31.92], [-1.04, 3.06, 31.32], [-5.13, 6.9, 30.41], [-9.26, 5.16, 30.45], [-3.84, 3.69, 29.85], [-1.08, 5.81, 29.4], [-6.49, 4.37, 28.2], [0.21, 2.89, 28.45], [-3.71, 6.11, 27.61], [-9.38, 5.29, 27.2], [-3.16, 2.96, 26.49], [-8.36, 2.09, 26.56], [-0.66, 6.9, 26.49], [-2.19, 0.5, 49.15], [-4.38, 9.59, 48.79], [-8.36, 7.74, 49.0], [-4.91, 1.21, 48.04], [-7.74, 10.43, 47.65], [-1.93, 8.97, 46.89], [-6.14, 7.23, 46.67], [-2.12, 0.5, 45.98], [2.03, 7.96, 45.52], [-4.93, 1.21, 44.78], [-6.32, 10.09, 44.84], [-0.73, 8.67, 44.07], [-6.35, 7.25, 43.47], [-2.17, 0.51, 42.74], [-3.55, 9.38, 42.75], [2.0, 7.97, 42.07], [-6.38, 10.1, 41.41], [-0.82, 8.68, 40.73], [-6.39, 1.59, 40.74], [-0.82, 0.17, 40.02], [-3.65, 9.4, 39.42], [1.92, 7.99, 38.69], [-3.64, 0.89, 38.7], [-6.45, 10.12, 38.02], [-6.47, 1.6, 37.36], [-0.91, 0.19, 36.68], [-2.3, 9.06, 36.69], [-7.88, 7.65, 35.97], [-3.74, 0.91, 35.37], [-6.53, 10.14, 34.64], [0.45, 8.37, 34.65], [-6.54, 1.63, 33.97], [-2.37, 9.08, 33.31], [-7.97, 7.66, 32.63], [-2.39, 0.57, 32.64], [-5.18, 9.8, 31.92], [0.36, 8.38, 31.32], [-6.51, 1.67, 30.61], [-8.01, 10.62, 30.65], [-2.39, 9.16, 29.88], [-2.43, 0.57, 29.3], [-5.33, 10.26, 28.76], [1.87, 8.06, 28.66], [-5.31, 1.07, 27.83], [-10.89, 0.04, 27.52], [-3.13, 8.89, 26.48], [-6.68, 7.76, 26.8], [0.25, 10.26, 26.16]], "relaxed_positions_A": [[-5.16, 1.7, 6.85], [-4.32, 5.2, 6.95], [-6.9, 5.09, 7.08], [-2.71, 9.87, 7.47], [-5.51, 9.55, 8.0], [-5.58, 5.35, 7.8], [-2.97, 3.12, 7.78], [-5.44, 0.71, 7.96], [-2.77, 7.08, 8.02], [-5.6, 6.86, 8.27], [-1.22, 1.03, 8.69], [-4.27, 0.86, 9.0], [-5.46, 4.44, 9.05], [-2.77, 5.55, 10.09], [-7.08, 8.72, 10.11], [-4.04, 8.73, 10.09], [-2.79, 3.06, 10.57], [-5.59, 2.57, 10.86], [-2.78, 8.92, 10.97], [-5.57, 6.67, 11.06], [-2.79, 4.49, 11.19], [-2.79, 0.22, 11.28], [-2.8, 10.37, 11.52], [-4.05, 4.66, 12.08], [-1.53, 4.66, 12.08], [-2.79, 7.92, 12.13], [-5.58, 9.11, 13.21], [-1.53, 1.72, 13.25], [-4.05, 1.72, 13.25], [-5.58, 6.66, 13.82], [-2.79, 6.19, 14.12], [-2.79, 1.93, 14.13], [-2.79, 10.34, 14.25], [-5.58, 8.11, 14.37], [-5.58, 3.84, 14.37], [-2.79, 3.37, 14.68], [-6.83, 8.31, 15.24], [-4.32, 8.31, 15.24], [-2.79, 0.92, 15.29], [-5.58, 2.12, 16.37], [-4.32, 5.37, 16.41], [-6.83, 5.37, 16.41], [-2.79, 10.31, 16.98], [-5.58, 9.84, 17.28], [-5.58, 5.58, 17.29], [-2.79, 3.34, 17.41], [-5.58, 1.11, 17.53], [-2.79, 7.49, 17.53], [-5.58, 7.02, 17.84], [-1.26, 1.32, 18.4], [-4.32, 1.32, 18.4], [-5.58, 4.57, 18.45], [-2.79, 5.77, 19.53], [-7.1, 9.02, 19.57], [-4.05, 9.02, 19.57], [-2.76, 3.31, 20.14], [-5.55, 2.85, 20.4], [-2.79, 9.19, 20.46], [-5.57, 6.99, 20.57], [-2.77, 4.76, 20.69], [-2.76, 0.48, 20.73], [-5.57, -0.01, 21.05], [-4.03, 4.96, 21.58], [-1.5, 4.97, 21.57], [-2.81, 8.14, 21.57], [-5.67, 9.23, 22.53], [-1.43, 2.07, 22.79], [-3.98, 2.15, 22.71], [-5.48, 6.82, 23.32], [-2.78, 6.51, 23.63], [-2.72, 2.29, 23.62], [-5.5, 0.04, 23.75], [-5.52, 8.33, 23.77], [-5.55, 4.17, 23.8], [-2.7, 3.72, 24.23], [-6.75, 8.45, 24.67], [-4.21, 8.63, 24.5], [-2.83, 1.26, 24.73], [0.42, 1.7, 6.85], [1.26, 5.2, 6.95], [-1.33, 5.09, 7.08], [-8.29, 9.87, 7.47], [0.06, 9.55, 8.0], [-0.0, 5.35, 7.8], [-8.54, 3.12, 7.78], [0.13, 0.71, 7.96], [-8.35, 7.08, 8.02], [-0.02, 6.86, 8.27], [-6.79, 1.03, 8.69], [-9.85, 0.86, 9.0], [0.11, 4.44, 9.05], [-8.35, 5.55, 10.09], [-1.51, 8.72, 10.11], [1.53, 8.73, 10.09], [-8.36, 3.06, 10.57], [-0.02, 2.57, 10.86], [-8.35, 8.92, 10.97], [0.0, 6.67, 11.06], [-8.36, 4.49, 11.19], [-8.37, 0.22, 11.28], [-8.37, 10.37, 11.52], [-9.62, 4.66, 12.08], [-7.1, 4.66, 12.08], [-8.36, 7.92, 12.13], [0.0, 9.11, 13.21], [-7.1, 1.72, 13.25], [-9.62, 1.72, 13.25], [0.0, 6.66, 13.82], [-8.36, 6.19, 14.12], [-8.36, 1.93, 14.13], [-8.36, 10.34, 14.25], [0.0, 8.11, 14.37], [0.0, 3.84, 14.37], [-8.36, 3.37, 14.68], [-1.26, 8.31, 15.24], [1.26, 8.31, 15.24], [-8.36, 0.92, 15.29], [0.0, 2.12, 16.37], [1.26, 5.37, 16.41], [-1.26, 5.37, 16.41], [-8.36, 10.31, 16.98], [0.0, 9.84, 17.28], [0.0, 5.58, 17.29], [-8.36, 3.34, 17.41], [0.0, 1.11, 17.53], [-8.36, 7.49, 17.53], [0.0, 7.02, 17.84], [-6.83, 1.32, 18.4], [-9.89, 1.32, 18.4], [0.0, 4.57, 18.45], [-8.36, 5.77, 19.53], [-1.53, 9.02, 19.57], [1.53, 9.02, 19.57], [-8.36, 3.33, 20.14], [0.02, 2.84, 20.43], [-8.36, 9.2, 20.47], [0.0, 7.0, 20.59], [-8.35, 4.77, 20.7], [-8.35, 0.47, 20.66], [-8.36, 10.63, 21.06], [-9.61, 4.98, 21.59], [-7.09, 4.97, 21.58], [-8.4, 8.16, 21.59], [-0.28, 9.29, 22.62], [-6.98, 2.09, 22.59], [-9.55, 2.09, 22.65], [-0.03, 6.89, 23.44], [-8.39, 6.58, 23.71], [-8.24, 2.23, 23.49], [-8.06, 10.59, 23.88], [-0.04, 8.41, 23.85], [0.15, 4.11, 23.85], [-8.22, 3.62, 24.16], [-1.2, 8.59, 24.88], [1.29, 8.73, 24.53], [-8.21, 1.09, 24.51], [-0.78, 5.92, 49.13], [-5.76, 4.37, 48.77], [-9.73, 2.52, 48.99], [-3.5, 6.64, 48.03], [-9.11, 5.2, 47.64], [-3.3, 3.75, 46.88], [-7.51, 2.0, 46.65], [-0.71, 5.93, 45.97], [0.65, 2.74, 45.5], [-3.51, 6.63, 44.77], [-7.7, 4.87, 44.82], [-2.11, 3.44, 44.05], [-7.72, 2.03, 43.45], [-0.75, 5.94, 42.73], [-4.93, 4.16, 42.74], [0.63, 2.74, 42.06], [-7.75, 4.87, 41.39], [-2.2, 3.46, 40.72], [-4.98, 7.01, 40.73], [0.59, 5.6, 40.0], [-5.02, 4.18, 39.4], [0.55, 2.76, 38.68], [-2.23, 6.31, 38.69], [-7.82, 4.9, 38.01], [-5.05, 7.02, 37.35], [0.5, 5.61, 36.67], [-3.67, 3.84, 36.68], [-9.25, 2.42, 35.95], [-2.32, 6.33, 35.35], [-7.9, 4.92, 34.63], [-0.92, 3.14, 34.64], [-5.12, 7.05, 33.96], [-3.75, 3.85, 33.3], [-9.34, 2.44, 32.62], [-0.97, 5.99, 32.63], [-6.55, 4.58, 31.91], [-1.02, 3.16, 31.3], [-5.15, 7.02, 30.36], [-9.25, 5.28, 30.46], [-3.82, 3.82, 29.88], [-1.13, 5.87, 29.42], [-6.5, 4.42, 28.23], [0.29, 2.98, 28.5], [-3.74, 6.08, 27.52], [-9.35, 5.38, 27.14], [-3.07, 2.99, 26.5], [-8.35, 2.14, 26.5], [-0.71, 6.95, 26.53], [-2.17, 0.6, 49.13], [-4.36, 9.69, 48.77], [-8.34, 7.84, 48.99], [-4.89, 1.31, 48.03], [-7.72, 10.53, 47.64], [-1.91, 9.07, 46.88], [-6.12, 7.33, 46.65], [-2.1, 0.6, 45.97], [2.05, 8.06, 45.5], [-4.91, 1.31, 44.77], [-6.3, 10.19, 44.82], [-0.71, 8.77, 44.05], [-6.32, 7.35, 43.45], [-2.15, 0.61, 42.73], [-3.53, 9.48, 42.74], [2.02, 8.07, 42.06], [-6.36, 10.19, 41.39], [-0.8, 8.78, 40.72], [-6.37, 1.69, 40.73], [-0.8, 0.27, 40.0], [-3.63, 9.5, 39.4], [1.94, 8.09, 38.68], [-3.62, 0.99, 38.69], [-6.43, 10.22, 38.01], [-6.45, 1.7, 37.35], [-0.89, 0.29, 36.67], [-2.28, 9.16, 36.68], [-7.86, 7.75, 35.95], [-3.71, 1.01, 35.35], [-6.51, 10.24, 34.63], [0.47, 8.47, 34.64], [-6.52, 1.73, 33.96], [-2.35, 9.18, 33.3], [-7.95, 7.76, 32.62], [-2.37, 0.67, 32.63], [-5.16, 9.9, 31.91], [0.38, 8.48, 31.3], [-6.47, 1.77, 30.6], [-8.03, 10.7, 30.66], [-2.37, 9.29, 29.89], [-2.42, 0.7, 29.29], [-5.38, 10.45, 28.8], [1.83, 8.17, 28.64], [-5.36, 1.16, 27.72], [-10.91, 0.15, 27.48], [-3.31, 8.93, 26.54], [-6.72, 7.82, 26.82], [0.22, 10.27, 26.17]], "largest_force_eV_per_A": 0.046}, "notes_on_the_results": {"warnings": ["The joined cell has rearranged, moving an atom of Na in Na₃Sb by 1.2 Å, and another search could end elsewhere."]}, "run_times": ["structure search with the learned potential PET-MAD and D3 (252 atoms): 1,611 s on 16 vCPUs (AMD EPYC).", "r²SCAN+rVV10 potentials and edges of a bulk crystal in our DFT code, 2 runs (8 to 13 atoms): 5 to 9 s each on 16 vCPUs (AMD EPYC).", "HSE06 band edges of a bulk crystal in our DFT code, 2 runs (8 to 13 atoms): 10 to 21 s each on 16 vCPUs (AMD EPYC, Intel Xeon).", "r²SCAN+rVV10 relaxation of a slab in our DFT code, 6 runs (96 to 252 atoms): 139 to 3,652 s each on 16 vCPUs (Intel Xeon).", "r²SCAN+rVV10 single point of a slab in our DFT code, 5 runs (96 to 252 atoms): 67 to 689 s each on 16 vCPUs (Intel Xeon)."]}